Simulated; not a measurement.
{"material": "I4/mcm Hf₂Si(211) on R-3m Ba₂NF(10-14)", "family": "metals on semiconductors and insulators", "design": {"substrate": "Ba2NF", "film": "Hf2Si", "fit": 1}, "method": "One abrupt interface between two stoichiometric slabs in vacuum, at 0 K, with the film strained to the substrate. Indices are on the axes of each space group's standard setting. Each crystal was relaxed beforehand in r²SCAN+rVV10 in VASP. The learned potential PET-MAD ranked its faces and endings, and with D3 chose the arrangement, and but for magnetic metals and some other magnets set the film's thinning and inner displacements and each slab's far face, which DFT holds as they are. r²SCAN+rVV10 in our DFT code (PAW, 480 eV, dipole correction) relaxed up to 6 Å on each side of the interface, and the same atoms of each slab alone, for up to three pairs of endings. The values are those of the pair with the highest work of separation less the cost of its two cuts, which is the potential's less what the bare slabs gain in DFT. Band edges are those of the unstrained bulk crystals in HSE06, plus any spin–orbit shift from r²SCAN in VASP, lined up by the atoms' potentials in each slab's middle, and followed to the interface along any field there.", "check_against_measurements": {"summary": "The barriers were compared with published measurements on 249 pairs, whatever face was measured and with a pair's two barriers related by its measured gap, and were 0.45 eV off for electrons and 0.53 for holes (root mean square), with the largest misses on wide gaps. Their differences between two substrates under one metal beat predicting none, though for electrons only narrowly without the gaps of over 5 eV, but those between two metals on one substrate didn't: they were 0.44 eV off against 0.38, though 70% of those measured at 0.2 eV or more had the right sign. The works were compared with those of 62 pairs, mostly from liquid drops on ceramics or glass and then raised by 28% (the median by which the solid metals' calculated surface energies exceed their liquids' measured surface tensions), and were 0.76 J/m² too high on average, most of all on nitrides, SiC and diamond, and their differences were worse than predicting none (1.04 against 0.54 J/m²). The dipole is unchecked. Where two metals' barriers were calculated to differ by 0.65 eV or more, the measured difference was typically a third of that, so a ranking of metals is the calculation's, and may not hold in real contacts. The 25 electron barriers that were calculated at 0.6 eV or less, with 1.5 eV or more for holes, were 0.5 eV too low on average. About a fifth of the library was added after this comparison: most of its magnets, ordered alloys and semimetals, every crystal of over 24 atoms, and those with Pr, Nd or a noble gas. Eleven electron barriers with those metals, seven of them Cr's, were then 0.77 eV off, or 0.43 without Cr on BN, which was 2.2 eV too low. Three more were stopped unfinished.", "properties": {"electron barrier": {"bar": "missed, with an error in a change of substrate of 0.63 eV, against a bar of 0.40 and 1.31 for predicting no change", "least_change_taken_as_resolved": "0.65 eV"}, "hole barrier": {"bar": "missed, with an error in a change of substrate of 0.80 eV, against a bar of 0.40 and 1.71 for predicting no change", "least_change_taken_as_resolved": "0.8 eV"}}, "failed": {"a barrier's change between two metals on one substrate": "an error of 0.44 eV, against a bar of 0.40 and 0.38 for predicting no change", "work of separation": "an error in a change of 1.04 J/m², against a bar of 0.45 and 0.54 for predicting no change"}}, "known_limit": "Against measurements of liquid metals on crystals with a gap, this method's works of separation did worse than predicting no change. They are those of ideal, clean faces, and can be many times the measured ones, above all on diamond, SiC and nitrides. Our DFT code often warns that a k-mesh, which is shifted off Γ, lacks the crystal's symmetry. For 107 bulk crystals with that warning, the HSE06 gaps were within 0.1 eV of VASP's. Its effect on the slabs is untested.", "warnings": ["Nothing tests how far the two crystals would react in time, or whether this interface could be grown. Other faces, endings or oxygen contents can give very different values."], "caution": "Some of these results are doubtful; see the notes after them.", "substrate": {"formula": "Ba2NF", "space_group": "R-3m", "lattice_lengths_A": [3.977, 3.977, 19.709], "face": "(10-14)", "cells_in_the_ending": 1, "outer_planes_before_relaxing": "Ba₂NF, Ba₂NF at 2.9 Å", "on_the_relaxed_bare_face": "each element's outermost atom lies at a depth of 0.0 Å for Ba, 0.2 Å for F and 0.4 Å for N", "hse06_gap_eV": 1.84, "r2scan_rvv10_gap_without_spin_orbit_coupling_eV": 1.1, "spin_orbit_coupling_included": true, "bare_ionisation_energy_eV": 2.83, "bare_electron_affinity_eV": 0.99}, "film": {"formula": "Hf2Si", "space_group": "I4/mcm", "lattice_lengths_A": [6.538, 6.538, 5.157], "face": "(211)", "cells_in_the_ending": 1, "outer_planes_before_relaxing": "HfSi, Hf₂ at 0.6 Å, HfSi at 1.2 Å, HfSi at 2.7 Å", "on_the_relaxed_bare_face": "each element's outermost atom lies at a depth of 0.0 Å for Si and 0.4 Å for Hf", "note": "The lattice lengths are the unstrained crystal's, and the bare levels the strained film's.", "bare_work_function_eV": 4.23}, "fit": "3 cells of Hf₂Si(211) on 4 of Ba₂NF(10-14), with [11-3] along [3-2-1-1], in 127.5 Å² and 218 atoms; the film is strained by +0.7% and −2.6% in the plane and +0.7% along its normal", "values": {"electron_barrier_eV": 0.03, "hole_barrier_eV": 1.81, "work_of_separation_J_per_m2": 1.88, "shortest_distance_across_A": 2.04, "interface_dipole_eV": 3.21}, "standard_errors": {"electron_barrier_eV": 0.2, "hole_barrier_eV": 0.2, "interface_dipole_eV": 0.2}, "definitions": {"electron_barrier_eV": "The substrate's conduction edge less the Fermi level.", "hole_barrier_eV": "The Fermi level less the substrate's valence edge.", "work_of_separation_J_per_m2": "The energy to part the interface into two relaxed slabs, with the film still strained.", "shortest_distance_across_A": "The shortest distance between an atom of the substrate and one of the film.", "interface_dipole_eV": "How far joining raises the film's levels against the substrate's, from where a common vacuum level puts them.", "standard_errors": "Rough allowances for tied endings, a field in a slab, charge in r²SCAN's bands or a semimetal's gap on the k-mesh. They aren't statistical, and leave out the method's own error."}, "search": ["the learned potential PET-MAD, with D3's dispersion, relaxed 32 placings, and has a work of separation of 2.10 J/m² for this one", "Ba₂NF ends, before relaxing and in one cell of its face, in Ba₂NF, Ba₂NF at 2.9 Å", "Hf₂Si ends, before relaxing and in one cell of its face, in HfSi, Hf₂ at 0.6 Å, HfSi at 1.2 Å, HfSi at 2.7 Å"], "other_endings": [], "bonding": "shortest distance across 2.04 Å (Hf–N, the film's atom first); contacts within 1.17 times their covalent radii and 0.7 Å of both atoms' shortest: Hf–N 6.3 per nm² at 2.04–2.33 Å, Hf–Ba 4.7 per nm² at 3.19–4.00 Å, Si–Ba 6.3 per nm² at 3.19–3.67 Å", "structure": {"cell_A": [[3.977, 8.015, 0.0], [-11.93, 8.015, 0.0], [0.0, 0.0, 48.0]], "symbols": "Ba N F Ba Ba N F Ba Ba N F Ba Ba N F Ba Ba N F Ba Ba N F Ba Ba N F Ba Ba N F Ba Ba N F Ba Ba N F Ba Ba N F Ba Ba N F Ba Ba N F Ba Ba N F Ba Ba N F Ba Ba N F Ba Ba N F Ba Ba N F Ba Ba N F Ba Ba N F Ba Ba N F Ba Ba N F Ba Ba N F Ba Ba N F Ba Ba N F Ba Ba N F Ba Ba N F Ba Ba N F Ba Ba N F Ba Ba N F Ba Ba N F Ba Ba N F Ba Si Hf Hf Hf Hf Si Si Hf Hf Hf Hf Si Si Hf Hf Hf Hf Si Si Hf Hf Hf Hf Si Si Hf Hf Hf Hf Si Si Hf Hf Hf Hf Si Si Hf Hf Hf Hf Si Si Hf Hf Hf Hf Si Si Hf Hf Hf Hf Si Si Hf Hf Hf Hf Si Si Hf Hf Hf Hf Si Si Hf Hf Hf Hf Si Si Hf Hf Hf Hf Si Si Hf Hf Hf Hf Si Si Hf Hf Hf Hf Si", "substrate_atoms": 128, "positions_from_the_learned_potential_A": [[-7.95, 8.53, 6.93], [-5.96, 10.22, 7.28], [-5.95, 14.36, 7.12], [-3.98, 12.16, 7.16], [-5.97, 10.38, 9.82], [-3.98, 12.29, 9.84], [-3.97, 8.25, 9.73], [-5.97, 14.14, 9.95], [-7.95, 12.29, 12.65], [-5.97, 14.18, 12.73], [-5.97, 10.17, 12.73], [-3.98, 8.05, 12.81], [-5.97, 14.26, 15.47], [-3.98, 8.14, 15.55], [-3.98, 12.15, 15.55], [-5.97, 10.03, 15.63], [-7.95, 8.22, 18.29], [-5.97, 10.11, 18.37], [-5.97, 14.12, 18.37], [-3.98, 12.0, 18.45], [-5.97, 10.2, 21.11], [-3.98, 12.08, 21.19], [-3.98, 8.08, 21.19], [-5.97, 13.97, 21.27], [-7.91, 12.16, 23.88], [-5.96, 14.13, 24.18], [-5.93, 10.07, 24.35], [-7.94, 7.86, 24.18], [-5.78, 14.07, 27.14], [-7.64, 7.85, 27.48], [-8.35, 11.6, 26.44], [-6.34, 10.08, 27.1], [-3.97, 8.53, 6.93], [-1.98, 10.22, 7.28], [-5.95, 6.34, 7.12], [-3.98, 4.15, 7.16], [-1.99, 10.38, 9.82], [-3.98, 4.27, 9.84], [0.01, 8.25, 9.73], [-5.97, 6.12, 9.95], [-3.98, 12.29, 12.65], [-5.97, 6.17, 12.73], [-1.99, 10.17, 12.73], [-0.0, 8.05, 12.81], [-5.97, 6.25, 15.47], [-0.0, 8.14, 15.55], [-3.98, 4.13, 15.55], [-1.99, 10.03, 15.63], [-3.98, 8.22, 18.29], [-1.99, 10.11, 18.37], [-5.97, 6.1, 18.37], [-3.98, 3.98, 18.45], [-1.99, 10.2, 21.11], [-3.98, 4.07, 21.19], [0.0, 8.08, 21.19], [-5.97, 5.96, 21.27], [-3.96, 12.2, 23.97], [-5.88, 6.23, 24.08], [-1.99, 10.05, 24.39], [-3.95, 7.93, 24.0], [-5.7, 6.03, 26.95], [-3.82, 8.04, 28.86], [-3.53, 12.15, 26.58], [-2.03, 10.11, 27.35], [0.0, 0.51, 6.93], [-9.94, 10.22, 7.28], [2.0, 6.34, 7.12], [-7.96, 12.16, 7.16], [-9.95, 10.38, 9.82], [-7.95, 12.29, 9.84], [-7.95, 8.25, 9.73], [1.99, 6.12, 9.95], [0.0, 4.28, 12.65], [1.99, 6.17, 12.73], [-9.94, 10.17, 12.73], [-7.95, 8.05, 12.81], [1.99, 6.25, 15.47], [-7.95, 8.14, 15.55], [-7.95, 12.15, 15.55], [-9.94, 10.03, 15.63], [0.0, 0.21, 18.29], [-9.94, 10.11, 18.37], [1.99, 6.1, 18.37], [-7.95, 12.0, 18.45], [-9.94, 10.2, 21.11], [-7.95, 12.08, 21.19], [-7.95, 8.08, 21.19], [1.99, 5.96, 21.27], [0.03, 4.1, 23.88], [1.89, 6.13, 24.16], [-10.02, 9.96, 24.23], [-7.98, 15.85, 24.22], [2.06, 5.7, 26.89], [3.68, 7.82, 27.5], [-0.14, 3.56, 26.41], [-10.12, 9.68, 27.15], [0.0, 8.53, 6.93], [-1.98, 2.2, 7.28], [-1.98, 6.34, 7.12], [-0.01, 4.15, 7.16], [-1.99, 2.36, 9.82], [-0.0, 4.27, 9.84], [0.01, 0.23, 9.73], [-1.99, 6.12, 9.95], [-3.98, 4.28, 12.65], [-1.99, 6.17, 12.73], [-1.99, 2.16, 12.73], [-0.0, 0.04, 12.81], [-1.99, 6.25, 15.47], [-0.0, 0.12, 15.55], [-0.0, 4.13, 15.55], [-1.99, 2.01, 15.63], [0.0, 8.22, 18.29], [-1.99, 2.1, 18.37], [-1.99, 6.1, 18.37], [-0.0, 3.98, 18.45], [-1.99, 2.18, 21.11], [-0.0, 4.07, 21.19], [-0.0, 0.06, 21.19], [-1.99, 5.96, 21.27], [-4.01, 4.15, 23.9], [-2.01, 6.15, 24.43], [-2.05, 1.93, 24.27], [-0.01, 7.88, 24.03], [-1.89, 5.59, 26.96], [-0.1, 8.01, 28.93], [-3.87, 3.69, 26.44], [-1.98, 1.84, 27.17], [-4.46, 11.62, 41.07], [-7.08, 7.96, 40.71], [-5.73, 13.98, 40.43], [-1.76, 11.12, 40.35], [-9.67, 9.12, 39.98], [-7.09, 5.39, 39.85], [-7.09, 15.27, 38.46], [-4.54, 11.63, 38.25], [-7.12, 9.56, 37.93], [-8.42, 6.76, 37.8], [-5.74, 4.71, 37.47], [-9.78, 9.07, 37.2], [-8.48, 10.89, 35.93], [-7.23, 15.25, 35.7], [-4.52, 13.2, 35.36], [0.79, 2.38, 35.21], [-8.43, 8.35, 34.88], [-5.85, 4.69, 34.65], [-5.88, 14.53, 33.41], [-8.59, 10.87, 33.1], [-11.22, 8.82, 32.8], [-7.21, 6.02, 32.66], [-5.82, 11.96, 32.35], [-8.53, 8.31, 32.13], [-7.2, 10.18, 30.7], [-5.98, 14.45, 30.71], [-3.32, 12.5, 30.24], [-9.91, 9.67, 30.34], [-7.48, 7.7, 29.52], [-5.9, 11.97, 29.61], [-3.14, 3.61, 41.07], [-1.78, 7.96, 40.71], [-4.41, 5.96, 40.43], [-0.44, 3.11, 40.35], [-4.37, 9.12, 39.98], [-1.79, 5.39, 39.85], [-5.77, 7.25, 38.46], [-3.21, 3.61, 38.25], [-1.82, 9.56, 37.93], [-3.12, 6.76, 37.8], [-0.44, 4.71, 37.47], [-4.48, 9.07, 37.2], [-3.18, 10.89, 35.93], [-5.91, 7.23, 35.7], [-3.2, 5.18, 35.36], [-5.84, 10.4, 35.21], [-3.13, 8.35, 34.88], [-0.55, 4.69, 34.65], [-4.56, 6.52, 33.35], [-3.3, 10.9, 33.15], [-5.91, 8.82, 32.78], [-1.9, 6.05, 32.65], [-4.5, 3.98, 32.34], [-3.27, 8.37, 32.16], [-1.98, 10.23, 30.83], [-4.67, 6.51, 30.53], [-2.0, 4.47, 30.34], [-4.55, 9.58, 30.11], [-1.98, 7.7, 29.85], [-4.56, 3.99, 29.57], [-9.77, 11.62, 41.07], [3.53, 7.96, 40.71], [0.89, 5.96, 40.43], [-7.06, 11.12, 40.35], [0.94, 9.12, 39.98], [-8.42, 13.4, 39.85], [-0.46, 7.25, 38.46], [-9.84, 11.63, 38.25], [-0.49, 1.54, 37.93], [2.19, 6.76, 37.8], [-7.07, 12.72, 37.47], [0.82, 9.07, 37.2], [-1.86, 2.87, 35.93], [-0.61, 7.23, 35.7], [2.1, 5.18, 35.36], [-0.53, 10.4, 35.21], [2.18, 8.35, 34.88], [-7.18, 12.71, 34.65], [0.77, 6.51, 33.32], [-1.97, 2.84, 33.12], [-0.6, 8.83, 32.81], [-8.53, 14.04, 32.65], [0.79, 3.96, 32.3], [2.05, 8.31, 32.04], [-0.67, 2.15, 30.68], [0.66, 6.5, 30.46], [-8.59, 12.47, 30.24], [0.61, 9.6, 30.16], [3.56, 7.68, 29.53], [0.69, 3.96, 29.53]], "relaxed_positions_A": [[-7.95, 8.53, 6.93], [-5.96, 10.22, 7.28], [-5.95, 14.36, 7.12], [-3.98, 12.16, 7.16], [-5.97, 10.38, 9.82], [-3.98, 12.29, 9.84], [-3.97, 8.25, 9.73], [-5.97, 14.14, 9.95], [-7.95, 12.29, 12.65], [-5.97, 14.18, 12.73], [-5.97, 10.17, 12.73], [-3.98, 8.05, 12.81], [-5.97, 14.26, 15.47], [-3.98, 8.14, 15.55], [-3.98, 12.15, 15.55], [-5.97, 10.03, 15.63], [-7.95, 8.22, 18.29], [-5.97, 10.11, 18.37], [-5.97, 14.12, 18.37], [-3.98, 12.0, 18.45], [-5.97, 10.2, 21.11], [-3.98, 12.08, 21.19], [-3.98, 8.08, 21.19], [-5.97, 13.97, 21.27], [-7.9, 12.17, 23.89], [-5.97, 14.13, 24.07], [-6.01, 10.12, 24.22], [-7.92, 7.89, 24.21], [-5.75, 14.13, 27.14], [-7.62, 7.82, 27.51], [-8.43, 11.59, 26.38], [-6.43, 10.07, 27.11], [-3.97, 8.53, 6.93], [-1.98, 10.22, 7.28], [-5.95, 6.34, 7.12], [-3.98, 4.15, 7.16], [-1.99, 10.38, 9.82], [-3.98, 4.27, 9.84], [0.01, 8.25, 9.73], [-5.97, 6.12, 9.95], [-3.98, 12.29, 12.65], [-5.97, 6.17, 12.73], [-1.99, 10.17, 12.73], [0.0, 8.05, 12.81], [-5.97, 6.25, 15.47], [0.0, 8.14, 15.55], [-3.98, 4.13, 15.55], [-1.99, 10.03, 15.63], [-3.98, 8.22, 18.29], [-1.99, 10.11, 18.37], [-5.97, 6.1, 18.37], [-3.98, 3.98, 18.45], [-1.99, 10.2, 21.11], [-3.98, 4.07, 21.19], [0.0, 8.08, 21.19], [-5.97, 5.96, 21.27], [-3.96, 12.18, 24.0], [-5.92, 6.23, 23.98], [-2.02, 10.08, 23.96], [-3.91, 7.91, 23.98], [-5.59, 6.1, 26.97], [-3.86, 8.05, 28.95], [-3.47, 12.22, 26.55], [-2.12, 10.12, 27.44], [0.0, 0.51, 6.93], [-9.94, 10.22, 7.28], [2.0, 6.34, 7.12], [-7.96, 12.16, 7.16], [-9.95, 10.38, 9.82], [-7.95, 12.29, 9.84], [-7.95, 8.25, 9.73], [1.99, 6.12, 9.95], [0.0, 4.28, 12.65], [1.99, 6.17, 12.73], [-9.94, 10.17, 12.73], [-7.95, 8.05, 12.81], [1.99, 6.25, 15.47], [-7.95, 8.14, 15.55], [-7.95, 12.15, 15.55], [-9.94, 10.03, 15.63], [0.0, 0.21, 18.29], [-9.94, 10.11, 18.37], [1.99, 6.1, 18.37], [-7.95, 12.0, 18.45], [-9.94, 10.2, 21.11], [-7.95, 12.08, 21.19], [-7.95, 8.08, 21.19], [1.99, 5.96, 21.27], [0.02, 4.12, 23.89], [1.94, 6.15, 24.05], [-10.01, 9.96, 24.16], [-7.99, 15.9, 24.22], [2.08, 5.75, 26.89], [3.64, 7.81, 27.51], [-0.3, 3.41, 26.36], [-10.23, 9.72, 27.15], [0.0, 8.53, 6.93], [-1.98, 2.2, 7.28], [-1.98, 6.34, 7.12], [-0.01, 4.15, 7.16], [-1.99, 2.36, 9.82], [-0.0, 4.27, 9.84], [0.01, 0.23, 9.73], [-1.99, 6.12, 9.95], [-3.98, 4.28, 12.65], [-1.99, 6.17, 12.73], [-1.99, 2.16, 12.73], [0.0, 0.04, 12.81], [-1.99, 6.25, 15.47], [0.0, 0.12, 15.55], [0.0, 4.13, 15.55], [-1.99, 2.01, 15.63], [0.0, 8.22, 18.29], [-1.99, 2.1, 18.37], [-1.99, 6.1, 18.37], [0.0, 3.98, 18.45], [-1.99, 2.18, 21.11], [0.0, 4.07, 21.19], [0.0, 0.06, 21.19], [-1.99, 5.96, 21.27], [-4.0, 4.13, 23.9], [-2.0, 6.08, 24.02], [-2.04, 1.95, 24.09], [-0.07, 7.88, 24.0], [-1.82, 5.59, 27.11], [-0.14, 8.06, 28.97], [-3.79, 3.85, 26.44], [-2.18, 1.72, 27.14], [-4.46, 11.63, 41.09], [-7.07, 7.97, 40.73], [-5.73, 13.99, 40.45], [-1.75, 11.14, 40.37], [-9.66, 9.13, 39.99], [-7.08, 5.4, 39.87], [-7.08, 15.28, 38.48], [-4.53, 11.64, 38.27], [-7.11, 9.57, 37.95], [-8.41, 6.77, 37.82], [-5.73, 4.72, 37.49], [-9.77, 9.08, 37.22], [-8.48, 10.9, 35.94], [-7.23, 15.26, 35.72], [-4.52, 13.21, 35.38], [0.8, 2.39, 35.23], [-8.42, 8.36, 34.9], [-5.85, 4.71, 34.67], [-5.87, 14.55, 33.41], [-8.59, 10.89, 33.12], [-11.21, 8.84, 32.8], [-7.21, 6.04, 32.69], [-5.82, 12.0, 32.36], [-8.54, 8.33, 32.12], [-7.2, 10.2, 30.69], [-5.98, 14.47, 30.7], [-3.29, 12.55, 30.25], [-9.91, 9.69, 30.32], [-7.47, 7.7, 29.55], [-5.87, 11.99, 29.59], [-3.13, 3.62, 41.09], [-1.77, 7.97, 40.73], [-4.4, 5.97, 40.45], [-0.43, 3.12, 40.37], [-4.36, 9.13, 39.99], [-1.78, 5.4, 39.87], [-5.76, 7.26, 38.48], [-3.2, 3.62, 38.27], [-1.81, 9.57, 37.95], [-3.11, 6.77, 37.82], [-0.43, 4.72, 37.49], [-4.47, 9.08, 37.22], [-3.17, 10.9, 35.94], [-5.9, 7.24, 35.72], [-3.19, 5.19, 35.38], [-5.83, 10.41, 35.23], [-3.12, 8.36, 34.9], [-0.54, 4.71, 34.67], [-4.55, 6.54, 33.38], [-3.3, 10.91, 33.18], [-5.92, 8.83, 32.8], [-1.89, 6.06, 32.7], [-4.49, 4.02, 32.36], [-3.27, 8.37, 32.2], [-1.97, 10.26, 30.86], [-4.65, 6.53, 30.53], [-2.0, 4.48, 30.37], [-4.54, 9.61, 30.16], [-1.97, 7.72, 29.91], [-4.55, 4.01, 29.57], [-9.76, 11.63, 41.09], [3.53, 7.97, 40.73], [0.9, 5.97, 40.45], [-7.06, 11.14, 40.37], [0.94, 9.13, 39.99], [-8.41, 13.42, 39.87], [-0.46, 7.26, 38.48], [-9.83, 11.64, 38.27], [-0.49, 1.55, 37.95], [2.19, 6.77, 37.82], [-7.06, 12.73, 37.49], [0.83, 9.08, 37.22], [-1.85, 2.88, 35.94], [-0.6, 7.24, 35.72], [2.11, 5.19, 35.38], [-0.53, 10.41, 35.23], [2.18, 8.36, 34.9], [-7.17, 12.72, 34.67], [0.77, 6.52, 33.35], [-1.97, 2.86, 33.12], [-0.6, 8.84, 32.85], [-8.52, 14.05, 32.68], [0.8, 3.98, 32.32], [2.07, 8.32, 32.06], [-0.65, 2.18, 30.68], [0.68, 6.54, 30.49], [-8.6, 12.51, 30.27], [0.62, 9.62, 30.21], [3.54, 7.7, 29.55], [0.7, 4.02, 29.53]], "largest_force_eV_per_A": 0.074}, "notes_on_the_results": {"warnings": ["The Fermi level has reached r²SCAN's own conduction band, whose carriers hold it back, so the barriers are less sure. The edges are read just behind the relaxed atoms.", "The joined cell has rearranged, moving an atom of N in Ba₂NF by 2.1 Å, and another search could end elsewhere.", "The crystals have begun to react or mix, and the values include that. These atoms have lost at least half of their shortest bonds to their own crystal, and are bonded to the other: 1 N of Ba₂NF (from Ba to Hf)."]}, "run_times": ["structure search with the learned potential PET-MAD and D3 (218 atoms): 489 s on 16 vCPUs (AMD EPYC).", "r²SCAN+rVV10 potentials and edges of a bulk crystal in our DFT code (4 atoms): 5 s on 16 vCPUs (AMD EPYC).", "HSE06 band edges of a bulk crystal in our DFT code (4 atoms): 5 s on 16 vCPUs (AMD EPYC).", "r²SCAN+rVV10 relaxation of a slab in our DFT code, 3 runs (90 to 218 atoms): 148 to 1,665 s each on 16 vCPUs (AMD EPYC).", "r²SCAN+rVV10 single point of a slab in our DFT code (218 atoms): 356 s on 60 vCPUs (Intel Xeon).", "r²SCAN+rVV10 single point of a slab in our DFT code, 2 runs (90 to 128 atoms): 149 to 158 s each on 16 vCPUs (AMD EPYC, Intel Xeon)."]}